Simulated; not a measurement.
{"title": "Diffusion of P through Ru₂Al₃, as an interstitial", "series": ["Light impurities in Ru₂Al₃, between the sites", "P in intermetallic compounds, between the sites"], "method": "Plane-wave PAW DFT in VASP 6.6.1, in a neutral periodic cell of the ideal crystal, of fixed size, with no spin–orbit coupling. The supercells have no spin, though PBEsol tested the guest's main structures for a moment. The learned potentials PET-MAD-S 1.6 and PET-OMat-S 1.0 proposed structures and shaped the optimiser's steps, and give none of the values. r²SCAN relaxed them with quicker settings: a coarse 2×2×2 k-mesh, a smearing of 0.2 eV, a cutoff of 400 eV, and softer PAW datasets, some with fewer semicore shells. Those also gave the guest's force constants, by central differences with the host held still. Its final energies are single points at 500 eV, with the recommended or harder datasets, on a 5×5×5 mesh in the coarse mesh's density (Harris's energy), extrapolated from a smearing of 0.1 eV to none. For those each structure was given any symmetry that it had within 0.1 Å, and stretched to those datasets' lattice, which was relaxed at 800 eV. r²SCAN+rVV10, PBEsol and RPBE gave single points at those structures on the coarse mesh, stretched to each one's own lattice (for r²SCAN+rVV10 only to first order, by the pressure), and take r²SCAN's correction for the mesh and its force constants. Each relaxed its own gases and elements.", "search": "Between them the potentials found 14 forms and tried 68 paths. r²SCAN's runs on those that could matter numbered 21 for single points, 1 for relaxations and 4 for searches for saddles. Each new saddle that converged was followed down to its ends. Twenty random cases were searched again, harder and from another seed but with the same potentials. They gave no path that was over 0.02 eV (1%) lower. The guest may push out a host atom that stays near, but the crystal has no other defect. In a real film, grain boundaries are often much faster than the lattice.", "definitions": "A migration barrier is the highest saddle of the lowest path found on which the guest can travel without end in those directions, over its lowest form. Directions are on the conventional cell's three axes. The diffusivity is a lone interstitial's, from harmonic transition-state theory for each hop found, summed over the crystal's network of them. It counts only the guest's own vibrations, and leaves out the host's, tunnelling, recrossing, expansion, melting and changes of phase. The theory fails where a barrier is under a few kT, and an error of 0.1 eV is 0.75 decades at 400 °C. The activation energy and D₀ are those of the tangent to ln D against 1/kT. The permeability is the interstitials' steady flux times a film's thickness, with 1 bar of each named gas on one side and no guest on the other. It assumes a dilute solution, surfaces in equilibrium with the gases, and that no compound of the guest forms, so under a reactive gas it's only a coefficient, to be scaled down to the guest's real activity. A relaxation volume is the defect's swelling of the crystal at a fixed shape: the rise in the cell's pressure times its volume, over the bulk modulus for an even scaling of the perfect crystal. A free crystal's can differ much where the crystal is anisotropic or its atoms shift under pressure, and a small one even in sign. The strain energy is roughly what the even swelling would release, and hasn't been taken off.", "known_errors": "We found no sound measurement for this sort of guest and host, so these values are unchecked. In tests, a still finer mesh moved barriers by up to 0.04 eV (3%) in eight cases, harder datasets at 600 eV by up to 0.01 eV (1%) in six, and a self-consistent density by as much in five. The fine mesh's own correction can be 0.2 eV (about 10%), so the path that the coarse one chose may not be quite the lowest. The cell's size wasn't tested. Relaxation volumes come from the coarse mesh, and were up to 12% off for five interstitials, and probably about 20% for copper's vacancy, though one doubtful test gave 50%. A hop that seemed to lie well under the highest had only one single point, which can miss its top.", "host": {"name": "Ru₂Al₃", "structure": "Os₂Al₃ type", "space_group": "I4/mmm (139)", "r²SCAN lattice constants, Å": [3.077, 3.077, 14.277], "r²SCAN bulk modulus, under a uniform stretch with no relaxation, GPa": 199, "supercell": "125 sites, about 13 Å or more from their images", "formation energy, eV per atom": {"r²SCAN": -0.78, "r²SCAN+rVV10": -0.76, "PBEsol": -0.67, "RPBE": -0.68}, "r²SCAN mean Bader charges, e": {"Ru": -2.85, "Al": 1.9}}, "traps": "In r²SCAN, the Al vacancy binds this guest by 5.99 eV. In r²SCAN, the Ru vacancy binds this guest by 4.40 eV. That vacancy isn't a plain one: with the guest a host atom takes another element's site. With vacancies in equilibrium, r²SCAN has at most about 10^-21 of the guests as interstitials at 400 °C. So a measured diffusivity would be that much lower, unless the guest moves faster with vacancies, which wasn't calculated. Such traps lower the effective diffusivity, but not the steady permeation by interstitials.", "values": {"migration barrier within the (0 0 1) plane, eV": {"static": {"r²SCAN": 1.24, "r²SCAN+rVV10": 1.24, "PBEsol": 1.25, "RPBE": 1.26}, "with zero-point energies": {"r²SCAN": 1.22, "r²SCAN+rVV10": 1.22, "PBEsol": 1.23, "RPBE": 1.24}}, "migration barrier in all three dimensions, eV": {"static": {"r²SCAN": 2.41, "r²SCAN+rVV10": 2.42, "PBEsol": 2.41, "RPBE": 2.32}, "with zero-point energies": {"r²SCAN": 2.39, "r²SCAN+rVV10": 2.4, "PBEsol": 2.39, "RPBE": 2.3}}, "agreement": "r²SCAN, r²SCAN+rVV10, PBEsol and RPBE put the lowest static barrier from 1.24 to 1.26 eV, a spread of 2% of r²SCAN's value.", "diffusivity in the fastest direction": {"direction, in r²SCAN at 400 °C": "within the (0 0 1) plane", "log₁₀ D, with D in m²/s": {"100 °C": {"r²SCAN": -23.1, "r²SCAN+rVV10": -23.0, "PBEsol": -23.2, "RPBE": -23.3}, "400 °C": {"r²SCAN": -15.6, "r²SCAN+rVV10": -15.6, "PBEsol": -15.7, "RPBE": -15.7}, "800 °C": {"r²SCAN": -12.1, "r²SCAN+rVV10": -12.1, "PBEsol": -12.2, "RPBE": -12.2}}, "activation energy at 400 °C, eV": {"r²SCAN": 1.24, "r²SCAN+rVV10": 1.23, "PBEsol": 1.25, "RPBE": 1.26}, "log₁₀ D₀ at 400 °C, with D₀ in m²/s": {"r²SCAN": -6.3, "r²SCAN+rVV10": -6.3, "PBEsol": -6.3, "RPBE": -6.3}}, "diffusivity in the slowest direction": {"direction, in r²SCAN at 400 °C": "along [0 0 1]", "log₁₀ D, with D in m²/s": {"100 °C": {"r²SCAN": -37.9, "r²SCAN+rVV10": -38.1, "PBEsol": -37.8, "RPBE": -36.6}, "400 °C": {"r²SCAN": -23.4, "r²SCAN+rVV10": -23.5, "PBEsol": -23.4, "RPBE": -22.7}, "800 °C": {"r²SCAN": -16.8, "r²SCAN+rVV10": -16.8, "PBEsol": -16.7, "RPBE": -16.3}}, "activation energy at 400 °C, eV": {"r²SCAN": 2.4, "r²SCAN+rVV10": 2.41, "PBEsol": 2.39, "RPBE": 2.31}, "log₁₀ D₀ at 400 °C, with D₀ in m²/s": {"r²SCAN": -5.5, "r²SCAN+rVV10": -5.5, "PBEsol": -5.5, "RPBE": -5.4}}, "log₁₀ of the permeability in the fastest direction, in atoms m⁻¹ s⁻¹": {"under P₂": {"100 °C": {"r²SCAN": -22.5, "r²SCAN+rVV10": -20.6, "PBEsol": -15.8, "RPBE": -22.3}, "400 °C": {"r²SCAN": -4.8, "r²SCAN+rVV10": -3.8, "PBEsol": -1.2, "RPBE": -4.7}, "800 °C": {"r²SCAN": 3.4, "r²SCAN+rVV10": 4.1, "PBEsol": 5.7, "RPBE": 3.5}}, "under PH₃ and H₂": {"100 °C": {"r²SCAN": -28.8, "r²SCAN+rVV10": -26.9, "PBEsol": -23.5, "RPBE": -26.4}, "400 °C": {"r²SCAN": -5.9, "r²SCAN+rVV10": -4.9, "PBEsol": -3.0, "RPBE": -4.6}, "800 °C": {"r²SCAN": 4.8, "r²SCAN+rVV10": 5.5, "PBEsol": 6.6, "RPBE": 5.6}}}}, "the lowest form, in r²SCAN": {"form": "The guest lies 1.54 Å from the nearest site, which is one of Al.", "guest's nearest atoms' distances, Å": {"Al": [2.18, 2.18], "Ru": [2.23, 2.23, 2.23, 2.23]}, "guest's Bader charge, e": -1.04, "guest's Bader volume, Å³": 14.6, "quanta of the guest's vibrations, meV": [55, 55, 56], "relaxation volume, Å³": 21.6, "strain energy of the fixed cell, eV": 0.17, "atoms around the guest (x y z from it, Å)": "Al 0.00 2.18 0.00; Al 0.00 -2.18 0.00; Ru -1.58 0.00 -1.58; Ru 1.58 0.00 -1.58; Ru -1.58 0.00 1.58; Ru 1.58 0.00 1.58; Al 0.00 1.61 -2.81; Al 0.00 -1.61 -2.81; Al 0.00 1.61 2.81; Al 0.00 -1.61 2.81; Al -3.08 1.59 0.00; Al 3.08 1.59 0.00; Al -3.08 -1.59 0.00; Al 3.08 -1.59 0.00"}, "the highest saddle for travel within the (0 0 1) plane, in r²SCAN": {"on a hop in which": "the guest moves 2.18 Å", "form": "The guest lies 1.07 Å from the nearest site, which is one of Al. Site with no atom of its own within 0.7 Å: Al (1.1 Å from the guest). An atom of Al (2.1 Å from the guest) lies off the sites, or shares one.", "guest's nearest atoms' distances, Å": {"Al": [2.08, 2.6, 2.6], "Ru": [2.12, 2.12]}, "guest's Bader charge, e": -0.92, "guest's Bader volume, Å³": 14.7, "quanta of the guest's vibrations across the path, meV": [58, 69], "relaxation volume, Å³": 21.0, "strain energy of the fixed cell, eV": 0.16, "atoms around the guest (x y z from it, Å)": "Al 1.47 1.47 0.00; Ru -0.87 -0.87 -1.72; Ru -0.87 -0.87 1.72; Al -2.49 0.75 0.00; Al 0.75 -2.49 0.00; Ru -0.71 2.20 -1.48; Ru 2.20 -0.71 -1.48; Ru -0.71 2.20 1.48; Ru 2.20 -0.71 1.48; Al 0.78 0.78 -2.88; Al 0.78 0.78 2.88; Al -2.38 -2.38 0.00"}, "the highest saddle for travel in all three dimensions, in r²SCAN": {"on a hop in which": "the guest moves 1.99 Å and an atom of Al moves 1.03 Å", "form": "The guest lies 1.15 Å from the nearest site, which is one of Al. Site with no atom of its own within 0.7 Å: Al (1.1 Å from the guest). An atom of Al (2.0 Å from the guest) lies off the sites, or shares one.", "guest's nearest atoms' distances, Å": {"Al": [2.05, 2.21], "Ru": [2.12, 2.12, 2.41, 2.41]}, "guest's Bader charge, e": -0.97, "guest's Bader volume, Å³": 14.2, "quanta of the guest's vibrations across the path, meV": [55, 71], "relaxation volume, Å³": 23.1, "strain energy of the fixed cell, eV": 0.2, "atoms around the guest (x y z from it, Å)": "Al 0.00 0.93 -1.83; Ru -1.64 -1.21 0.60; Ru 1.64 -1.21 0.60; Al 0.00 0.56 2.14; Ru -1.49 1.85 0.41; Ru 1.49 1.85 0.41; Al 0.00 -2.72 -1.06; Ru -1.52 -1.03 -2.56; Ru 1.52 -1.03 -2.56; Al 0.00 -2.75 1.80; Al -3.14 0.45 -1.10; Al 3.14 0.45 -1.10"}, "path": {"about": "These hops can be repeated without end, with any steps between forms that differ by under 0.35 Å, which are taken to have no barrier and aren't listed. Energies here are r²SCAN's with the quicker settings, which can be 0.1 eV or more off, over form A, which is the lowest. A form with no energy wasn't fully relaxed in DFT, and its shape may be a learned potential's.", "forms": {"A": {"energy, eV": 0.0, "form": "The guest lies 1.54 Å from the nearest site, which is one of Al.", "guest's nearest atoms' distances, Å": {"Al": [2.18, 2.18], "Ru": [2.23, 2.23, 2.23, 2.23]}}}, "hops": [{"from": "A", "to": "A", "in which": "the guest moves 2.18 Å", "top, eV": 1.27}]}, "run_times": ["a perfect crystal, relaxed in r²SCAN in VASP, 4 runs (1 to 5 atoms): 50 to 1,360 s each on 32 vCPUs (AMD EPYC).", "a perfect crystal, relaxed in PBEsol in VASP, 3 runs (1 to 5 atoms): 27 to 375 s each on 32 vCPUs (AMD EPYC).", "a perfect crystal, relaxed in RPBE in VASP, 3 runs (1 to 5 atoms): 27 to 685 s each on 32 vCPUs (AMD EPYC).", "a perfect crystal, relaxed in r²SCAN+rVV10 in VASP, 3 runs (1 to 5 atoms): 52 to 811 s each on 32 vCPUs (AMD EPYC, Intel Xeon).", "a reference gas, relaxed in r²SCAN in VASP, with its vibrations, 3 runs (2 to 4 atoms): 186 to 377 s each on 16 vCPUs (AMD EPYC).", "a reference gas, relaxed in PBEsol in VASP, with its vibrations, 3 runs (2 to 4 atoms): 65 to 195 s each on 16 vCPUs (AMD EPYC, Intel Xeon).", "a reference gas, relaxed in RPBE in VASP, with its vibrations, 3 runs (2 to 4 atoms): 90 to 153 s each on 16 vCPUs (AMD EPYC).", "a reference gas, relaxed in r²SCAN+rVV10 in VASP, with its vibrations, 3 runs (2 to 4 atoms): 446 to 859 s each on 16 vCPUs (AMD EPYC).", "single points in r²SCAN and r²SCAN+rVV10 in VASP, with Bader charges by critic2, and r²SCAN's levels on the fine mesh, 6 runs (125 to 126 atoms): 3,162 to 5,243 s each on 32 vCPUs (AMD EPYC, Intel Xeon).", "a PBEsol single point in VASP, on the coarse mesh, 6 runs (125 to 126 atoms): 607 to 887 s each on 16 vCPUs (AMD EPYC, Intel Xeon).", "a RPBE single point in VASP, on the coarse mesh, 6 runs (125 to 126 atoms): 606 to 1,156 s each on 16 vCPUs (AMD EPYC).", "a search for forms and paths with the learned potential PET-MAD-S 1.6, which only proposes structures (126 atoms): 1,107 s on 8 vCPUs (AMD EPYC).", "a search for forms and paths with the learned potential PET-OMat-S 1.0, which only proposes structures (126 atoms): 561 s on 8 vCPUs (AMD EPYC).", "the choice of the next runs, with any further paths from the learned potential PET-MAD-S 1.6, 3 runs: 2 to 3 s each on 4 vCPUs (AMD EPYC).", "a r²SCAN single point in VASP, to screen a proposed structure, 21 runs (126 atoms): 425 to 989 s each on 16 vCPUs (AMD EPYC, Intel Xeon).", "a r²SCAN relaxation in VASP, with the guest's force constants (126 atoms): 2,159 s on 32 vCPUs (Intel Xeon).", "a r²SCAN search for a saddle in VASP, with the guest's force constants and a descent to its ends, 4 runs (126 atoms): 3,059 to 6,949 s each on 32 vCPUs (AMD EPYC, Intel Xeon).", "PBEsol single points in VASP, with and without spin, 2 runs (126 atoms): 1,791 to 1,962 s each on 16 vCPUs (Intel Xeon)."]}